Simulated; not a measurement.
{"formula": "SrY3V4O16", "space_group": "P-4m2", "property": "plasma frequency and Fermi velocity", "method": {"name": "r²SCAN", "program": "The DFT code and BoltzTraP2 26.3.1", "known_error": "In our tests on 28 metals, its plasma frequencies missed the measured ones by 13% in the median and were mostly too high, most of all in the magnets Fe and FeSn, at 1.7 and 2.6 times the measured."}, "notes": ["BoltzTraP2 interpolated the bands from 165 irreducible k-points. The sums over the Fermi surface are at 300 K, without spin–orbit coupling. The plasma frequency is Drude's, unscreened. All electrons are taken to have one mean free path λ, which isn't calculated. Correlations that make electrons heavier are left out.", "These are the figures of the magnetic order that is given, and can change much with that order.", "The remaining notes are on the crystal's structure and ground state.", "Without a U, r²SCAN can turn an insulating oxide or halide with moments into a metal.", "r²SCAN can give a metal moments that are too large, or that the real one lacks, and can choose the wrong order."], "caution": "The crystal's structure or ground state is in some doubt; see the notes after the results.", "values": {"plasma_frequency_eV": 0.82, "rms_fermi_velocity_1e5_m_per_s": 1.04, "resistivity_times_mean_free_path_1e-16_ohm_m2": 79.9, "lowest_plasma_frequency_eV": 0.66, "highest_plasma_frequency_eV": 0.9, "resistivity_times_mean_free_path_along_best_axis_1e-16_ohm_m2": 70.8, "resistivity_times_mean_free_path_along_worst_axis_1e-16_ohm_m2": 108, "spin_polarisation_of_current_percent": -100}, "structure": {"cell": {"a": 7.226, "c": 6.35}, "sites": [["Sr", "1a", 0, 0, 0], ["Y", "1c", 0.5, 0.5, 0.5], ["Y", "2g", 0, 0.5, 0.2437], ["V", "1b", 0.5, 0.5, 0], ["V", "1d", 0, 0, 0.5], ["V", "2g", 0, 0.5, 0.7422], ["O", "4j", 0.1908, 0, 0.6586], ["O", "4j", 0.3252, 0, 0.0819], ["O", "4k", 0.1851, 0.5, 0.5703], ["O", "4k", 0.3174, 0.5, 0.1717]], "relaxed_in": "r²SCAN", "starting_structure": "a guess, made by putting other elements into another crystal's structure, and relaxing or resizing it with learned potentials"}, "ground_state": {"method": "r²SCAN", "program": "dft", "energy_above_hull_meV_per_atom": 81, "magnetic_order": "ferromagnetic", "kind_of_order_is_decided_in_this_method": false}, "notes_on_the_results": {"notes": ["The plasma frequency is 0.90 eV in the ab plane and 0.66 along c, with a root mean square of 0.82.", "The resistivity times λ is 70.8 × 10⁻¹⁶ Ω m² in the ab plane and 108 along c, with a harmonic mean of 79.9.", "The mean plasma frequency is 0.03 eV for the majority spin and 0.82 eV for the minority spin, which add in squares. In these sums the two spins have 0.00 and 0.33 states per eV and atom. With one relaxation time, the current's spin polarisation is 100%, in favour of the minority spin.", "The remaining notes are on the crystal's structure and ground state.", "The magnetic order is undecided, since the lowest states are too close to rank with confidence.", "The ground state's Fermi level lies about 0.2 eV below a gap of about 3.3 eV, with 1 hole between them for every 24 atoms. A functional without exact exchange, or a high symmetry, can spread out a carrier that the real crystal traps."]}, "run_times": {"this_property": ["r²SCAN single point with band energies, 5 runs (24 atoms, 250 k-points, spin-polarised): from 33 s (bands at 36 k-points) to 2.8 min (bands at 320 k-points) on 16 vCPUs (AMD EPYC), summing to 7.7 min.", "BoltzTraP2, band interpolation and Boltzmann transport, 3 runs (24 atoms, 14 bands): from 4 s (36 irreducible k-points) to 5 s (165 irreducible k-points) on 4 vCPUs (AMD EPYC), summing to 13 s.", "Together these used 2.1 vCPU-hours."]}}